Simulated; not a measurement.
{"material": "R-3m PtCoO₂(01-12) on F-43m GaAs(110)", "family": "metals on semiconductors and insulators", "design": {"substrate": "GaAs", "film": "PtCoO2", "fit": 1}, "method": "One abrupt interface between two stoichiometric slabs in vacuum, at 0 K, with the film strained to the substrate. Indices are on the axes of each space group's standard setting. Each crystal was relaxed beforehand in r²SCAN+rVV10 in VASP. The learned potential PET-MAD ranked its faces and endings, and with D3 chose the arrangement, and but for magnetic metals and some other magnets set the film's thinning and inner displacements and each slab's far face, which DFT holds as they are. r²SCAN+rVV10 in our DFT code (PAW, 480 eV, dipole correction) relaxed up to 6 Å on each side of the interface, and the same atoms of each slab alone, for up to three pairs of endings. The values are those of the pair with the highest work of separation less the cost of its two cuts, which is the potential's less what the bare slabs gain in DFT. Band edges are those of the unstrained bulk crystals in HSE06, plus any spin–orbit shift from r²SCAN in VASP, lined up by the atoms' potentials in each slab's middle, and followed to the interface along any field there.", "check_against_measurements": {"summary": "The barriers were compared with published measurements on 249 pairs, whatever face was measured and with a pair's two barriers related by its measured gap, and were 0.45 eV off for electrons and 0.53 for holes (root mean square), with the largest misses on wide gaps. Their differences between two substrates under one metal beat predicting none, though for electrons only narrowly without the gaps of over 5 eV, but those between two metals on one substrate didn't: they were 0.44 eV off against 0.38, though 70% of those measured at 0.2 eV or more had the right sign. The works were compared with those of 62 pairs, mostly from liquid drops on ceramics or glass and then raised by 28% (the median by which the solid metals' calculated surface energies exceed their liquids' measured surface tensions), and were 0.76 J/m² too high on average, most of all on nitrides, SiC and diamond, and their differences were worse than predicting none (1.04 against 0.54 J/m²). The dipole is unchecked. Where two metals' barriers were calculated to differ by 0.65 eV or more, the measured difference was typically a third of that, so a ranking of metals is the calculation's, and may not hold in real contacts. The 25 electron barriers that were calculated at 0.6 eV or less, with 1.5 eV or more for holes, were 0.5 eV too low on average. About a fifth of the library was added after this comparison: most of its magnets, ordered alloys and semimetals, every crystal of over 24 atoms, and those with Pr, Nd or a noble gas. Eleven electron barriers with those metals, seven of them Cr's, were then 0.77 eV off, or 0.43 without Cr on BN, which was 2.2 eV too low. Three more were stopped unfinished.", "properties": {"electron barrier": {"bar": "missed, with an error in a change of substrate of 0.63 eV, against a bar of 0.40 and 1.31 for predicting no change", "least_change_taken_as_resolved": "0.65 eV"}, "hole barrier": {"bar": "missed, with an error in a change of substrate of 0.80 eV, against a bar of 0.40 and 1.71 for predicting no change", "least_change_taken_as_resolved": "0.8 eV"}}, "failed": {"a barrier's change between two metals on one substrate": "an error of 0.44 eV, against a bar of 0.40 and 0.38 for predicting no change", "work of separation": "an error in a change of 1.04 J/m², against a bar of 0.45 and 0.54 for predicting no change"}}, "warnings": ["Nothing tests how far the two crystals would react in time, or whether this interface could be grown. Other faces, endings or oxygen contents can give very different values."], "caution": "Some of these results are doubtful; see the notes after them.", "substrate": {"formula": "GaAs", "space_group": "F-43m", "lattice_lengths_A": [5.65, 5.65, 5.65], "face": "(110)", "cells_in_the_ending": 1, "outer_planes_before_relaxing": "GaAs, GaAs at 2.0 Å", "on_the_relaxed_bare_face": "each element's outermost atom lies at a depth of 0.0 Å for As and 0.7 Å for Ga", "hse06_gap_eV": 1.31, "r2scan_rvv10_gap_without_spin_orbit_coupling_eV": 1.02, "spin_orbit_coupling_included": true, "bare_ionisation_energy_eV": 5.17, "bare_electron_affinity_eV": 3.86}, "film": {"formula": "PtCoO2", "space_group": "R-3m", "lattice_lengths_A": [2.815, 2.815, 17.819], "face": "(01-12)", "cells_in_the_ending": 1, "outer_planes_before_relaxing": "O, PtCo at 0.5 Å, O at 1.1 Å, O at 2.4 Å", "on_the_relaxed_bare_face": "each element's outermost atom lies at a depth of 0.0 Å for O, 0.6 Å for Co and 0.6 Å for Pt", "note": "The lattice lengths are the unstrained crystal's, and the bare levels the strained film's.", "bare_work_function_eV": 5.18}, "fit": "4 cells of PtCoO₂(01-12) on 3 of GaAs(110), with [2-1-10] along [001], in 67.7 Å² and 152 atoms; the film is strained by +0.3% and −2.7% in the plane and +1.3% along its normal", "values": {"electron_barrier_eV": 0.65, "hole_barrier_eV": 0.65, "work_of_separation_J_per_m2": 1.02, "shortest_distance_across_A": 1.93, "interface_dipole_eV": 0.66}, "standard_errors": {}, "definitions": {"electron_barrier_eV": "The substrate's conduction edge less the Fermi level.", "hole_barrier_eV": "The Fermi level less the substrate's valence edge.", "work_of_separation_J_per_m2": "The energy to part the interface into two relaxed slabs, with the film still strained.", "shortest_distance_across_A": "The shortest distance between an atom of the substrate and one of the film.", "interface_dipole_eV": "How far joining raises the film's levels against the substrate's, from where a common vacuum level puts them."}, "search": ["the learned potential PET-MAD, with D3's dispersion, relaxed 32 placings, and has a work of separation of 1.04 J/m² for this one", "GaAs ends, before relaxing and in one cell of its face, in GaAs, GaAs at 2.0 Å", "PtCoO₂ ends, before relaxing and in one cell of its face, in O, PtCo at 0.5 Å, O at 1.1 Å, O at 2.4 Å"], "other_endings": [], "bonding": "shortest distance across 1.93 Å (O–As, the film's atom first); contacts within 1.17 times their covalent radii and 0.7 Å of both atoms' shortest: O–As 1.5 per nm² at 1.93 Å, O–Ga 1.5 per nm² at 1.96 Å, Co–Ga 1.5 per nm² at 2.38 Å, Co–As 1.5 per nm² at 2.43 Å, Pt–Ga 1.5 per nm² at 2.44 Å, Pt–As 1.5 per nm² at 2.48 Å", "structure": {"cell_A": [[0.0, 5.65, 0.0], [-11.985, 0.0, 0.0], [0.0, 0.0, 48.0]], "symbols": "Ga As Ga As Ga As Ga As Ga As Ga As Ga As Ga As Ga As Ga As Ga As Ga As Ga As Ga As Ga As Ga As Ga As Ga As Ga As Ga As Ga As Ga As Ga As Ga As Ga As Ga As Ga As Ga As Ga As Ga As Ga As Ga As Ga As Ga As Ga As Ga As O Co Pt O O Co Pt O O Co Pt O O Co Pt O O Co Pt O O Co Pt O O Co Pt O O Co Pt O O Co Pt O O Co Pt O O Co Pt O O Co Pt O O Co Pt O O Co Pt O O Co Pt O O Co Pt O O Co Pt O O Co Pt O O Co Pt O O Co Pt O", "substrate_atoms": 72, "positions_from_the_learned_potential_A": [[-6.0, 2.42, 7.42], [-8.0, 1.23, 6.75], [-7.99, 0.01, 8.9], [-6.0, 4.25, 9.0], [-5.99, 2.81, 11.0], [-7.99, 1.39, 10.97], [-7.99, 0.0, 12.98], [-5.99, 4.24, 12.98], [-5.99, 2.82, 14.98], [-7.99, 1.41, 14.98], [-7.99, 0.0, 16.98], [-5.99, 4.24, 16.98], [-5.99, 2.82, 18.97], [-7.99, 1.41, 18.97], [-7.99, 0.0, 20.97], [-5.99, 4.24, 20.97], [-5.99, 2.82, 22.97], [-7.99, 1.41, 22.97], [-7.97, 5.63, 24.95], [-5.98, 4.24, 24.97], [-5.99, 2.87, 27.0], [-7.96, 1.41, 26.92], [-8.0, 0.08, 28.93], [-6.06, 4.35, 28.93], [-2.0, 2.42, 7.42], [-4.0, 1.23, 6.75], [-4.0, 0.01, 8.9], [-2.0, 4.25, 9.0], [-2.0, 2.81, 11.0], [-4.0, 1.39, 10.97], [-3.99, 0.0, 12.98], [-2.0, 4.24, 12.98], [-2.0, 2.82, 14.98], [-3.99, 1.41, 14.98], [-3.99, 0.0, 16.98], [-2.0, 4.24, 16.98], [-2.0, 2.82, 18.97], [-3.99, 1.41, 18.97], [-3.99, 0.0, 20.97], [-2.0, 4.24, 20.97], [-2.0, 2.82, 22.97], [-3.99, 1.41, 22.97], [-4.0, 0.01, 24.95], [-2.0, 4.24, 24.96], [-1.98, 2.82, 26.95], [-3.99, 1.49, 26.9], [-4.01, 5.63, 28.75], [-2.05, 4.22, 28.93], [-9.99, 2.42, 7.42], [-0.01, 1.23, 6.75], [-0.0, 0.01, 8.9], [-9.99, 4.25, 9.0], [-9.99, 2.81, 11.0], [-0.0, 1.39, 10.97], [-11.98, 0.0, 12.98], [-9.99, 4.24, 12.98], [-9.99, 2.82, 14.98], [0.0, 1.41, 14.98], [0.0, 0.0, 16.98], [-9.99, 4.24, 16.98], [-9.99, 2.82, 18.97], [-11.98, 1.41, 18.97], [-11.98, 0.0, 20.97], [-9.99, 4.24, 20.97], [-9.99, 2.82, 22.97], [0.0, 1.41, 22.97], [-0.01, 5.64, 24.96], [-9.99, 4.24, 24.98], [-9.98, 2.67, 26.86], [-0.02, 1.37, 26.99], [-0.05, 5.5, 28.88], [-9.96, 4.24, 28.69], [-2.59, 0.73, 41.25], [-1.55, 4.96, 40.69], [-4.44, 0.73, 40.64], [-0.38, 0.73, 40.17], [-2.01, 4.97, 38.89], [-0.9, 0.73, 38.35], [-3.9, 4.97, 38.31], [-11.79, 4.97, 37.77], [-1.44, 0.73, 36.53], [-0.34, 4.97, 35.97], [-3.34, 0.73, 35.97], [-11.22, 0.74, 35.41], [-0.88, 5.0, 34.17], [-11.76, 0.77, 33.6], [-2.78, 4.96, 33.63], [-4.67, 4.93, 33.04], [-0.31, 0.82, 31.8], [-5.22, 4.81, 31.2], [-2.21, 0.73, 31.28], [-4.11, 0.63, 30.58], [-8.58, 0.73, 41.25], [-7.55, 4.96, 40.69], [-10.43, 0.73, 40.64], [-6.37, 0.73, 40.17], [-8.0, 4.97, 38.89], [-6.89, 0.73, 38.35], [-9.89, 4.97, 38.31], [-5.8, 4.97, 37.77], [-7.44, 0.73, 36.53], [-6.33, 4.97, 35.97], [-9.33, 0.73, 35.97], [-5.23, 0.73, 35.41], [-6.87, 4.94, 34.18], [-5.78, 0.68, 33.59], [-8.78, 4.97, 33.64], [-10.65, 5.01, 33.05], [-6.34, 0.63, 31.76], [-11.21, 5.11, 31.16], [-8.26, 0.77, 31.24], [-10.13, 0.87, 30.61], [-2.59, 3.55, 41.25], [-1.55, 2.14, 40.69], [-4.44, 3.56, 40.64], [-0.38, 3.55, 40.17], [-2.01, 2.14, 38.89], [-0.9, 3.55, 38.35], [-3.9, 2.14, 38.31], [-11.79, 2.14, 37.77], [-1.44, 3.56, 36.53], [-0.34, 2.14, 35.97], [-3.34, 3.55, 35.97], [-11.22, 3.56, 35.4], [-0.88, 2.18, 34.16], [-11.76, 3.6, 33.58], [-2.78, 2.14, 33.61], [-4.68, 2.09, 33.05], [-0.31, 3.65, 31.75], [-5.2, 2.04, 31.24], [-2.24, 3.5, 31.27], [-4.13, 3.4, 30.72], [-8.58, 3.55, 41.25], [-7.55, 2.14, 40.69], [-10.43, 3.56, 40.64], [-6.37, 3.55, 40.17], [-8.0, 2.14, 38.89], [-6.89, 3.55, 38.35], [-9.89, 2.14, 38.31], [-5.8, 2.14, 37.77], [-7.44, 3.56, 36.53], [-6.33, 2.14, 35.97], [-9.33, 3.55, 35.97], [-5.23, 3.55, 35.42], [-6.88, 2.11, 34.17], [-5.77, 3.52, 33.62], [-8.78, 2.15, 33.62], [-10.66, 2.19, 33.03], [-6.32, 3.45, 31.84], [-11.18, 2.23, 31.2], [-8.2, 3.55, 31.29], [-10.08, 3.66, 30.51]], "relaxed_positions_A": [[-6.0, 2.42, 7.42], [-8.0, 1.23, 6.75], [-7.99, 0.01, 8.9], [-6.0, 4.25, 9.0], [-5.99, 2.81, 11.0], [-7.99, 1.39, 10.97], [-7.99, 0.0, 12.98], [-5.99, 4.24, 12.98], [-5.99, 2.82, 14.98], [-7.99, 1.41, 14.98], [-7.99, 0.0, 16.98], [-5.99, 4.24, 16.98], [-5.99, 2.82, 18.97], [-7.99, 1.41, 18.97], [-7.99, 0.0, 20.97], [-5.99, 4.24, 20.97], [-5.99, 2.82, 22.97], [-7.99, 1.41, 22.97], [-7.96, 5.62, 24.95], [-5.98, 4.22, 24.97], [-5.98, 2.86, 27.01], [-7.94, 1.4, 26.92], [-8.01, 0.06, 28.94], [-6.03, 4.39, 28.92], [-2.0, 2.42, 7.42], [-4.0, 1.23, 6.75], [-4.0, 0.01, 8.9], [-2.0, 4.25, 9.0], [-2.0, 2.81, 11.0], [-4.0, 1.39, 10.97], [-3.99, 0.0, 12.98], [-2.0, 4.24, 12.98], [-2.0, 2.82, 14.98], [-3.99, 1.41, 14.98], [-3.99, 0.0, 16.98], [-2.0, 4.24, 16.98], [-2.0, 2.82, 18.97], [-3.99, 1.41, 18.97], [-3.99, 0.0, 20.97], [-2.0, 4.24, 20.97], [-2.0, 2.82, 22.97], [-3.99, 1.41, 22.97], [-4.01, -0.0, 24.95], [-2.0, 4.25, 24.95], [-1.97, 2.81, 26.93], [-3.98, 1.49, 26.88], [-3.97, 5.63, 28.72], [-2.03, 4.19, 28.91], [-9.99, 2.42, 7.42], [-0.01, 1.23, 6.75], [-0.0, 0.01, 8.9], [-9.99, 4.25, 9.0], [-9.99, 2.81, 11.0], [-0.0, 1.39, 10.97], [-11.98, 0.0, 12.98], [-9.99, 4.24, 12.98], [-9.99, 2.82, 14.98], [0.0, 1.41, 14.98], [0.0, 0.0, 16.98], [-9.99, 4.24, 16.98], [-9.99, 2.82, 18.97], [-11.98, 1.41, 18.97], [-11.98, 0.0, 20.97], [-9.99, 4.24, 20.97], [-9.99, 2.82, 22.97], [0.0, 1.41, 22.97], [-0.01, 5.64, 24.96], [-9.99, 4.24, 24.98], [-9.97, 2.66, 26.87], [-0.02, 1.36, 26.98], [-0.07, 5.55, 28.93], [-9.98, 4.27, 28.66], [-2.61, 0.73, 41.27], [-1.57, 4.97, 40.71], [-4.46, 0.74, 40.66], [-0.4, 0.74, 40.19], [-2.03, 4.97, 38.91], [-0.92, 0.74, 38.37], [-3.92, 4.97, 38.33], [-11.81, 4.97, 37.8], [-1.47, 0.74, 36.55], [-0.36, 4.97, 36.0], [-3.36, 0.74, 35.99], [-11.24, 0.74, 35.44], [-0.89, 5.01, 34.18], [-11.76, 0.78, 33.62], [-2.8, 4.96, 33.65], [-4.67, 4.93, 33.05], [-0.31, 0.85, 31.83], [-5.22, 4.8, 31.17], [-2.2, 0.74, 31.29], [-4.1, 0.63, 30.57], [-8.6, 0.73, 41.27], [-7.57, 4.97, 40.71], [-10.45, 0.74, 40.66], [-6.39, 0.74, 40.19], [-8.02, 4.97, 38.91], [-6.92, 0.74, 38.37], [-9.91, 4.97, 38.33], [-5.82, 4.97, 37.8], [-7.46, 0.74, 36.55], [-6.36, 4.97, 36.0], [-9.35, 0.74, 35.99], [-5.25, 0.73, 35.43], [-6.88, 4.94, 34.19], [-5.79, 0.68, 33.6], [-8.79, 4.98, 33.67], [-10.65, 5.02, 33.08], [-6.33, 0.62, 31.77], [-11.23, 5.15, 31.13], [-8.26, 0.78, 31.26], [-10.13, 0.9, 30.62], [-2.61, 3.56, 41.27], [-1.57, 2.15, 40.71], [-4.46, 3.56, 40.66], [-0.4, 3.56, 40.19], [-2.03, 2.15, 38.91], [-0.92, 3.56, 38.37], [-3.92, 2.15, 38.33], [-11.81, 2.15, 37.8], [-1.47, 3.56, 36.55], [-0.36, 2.15, 36.0], [-3.36, 3.56, 35.99], [-11.24, 3.57, 35.43], [-0.9, 2.19, 34.18], [-11.77, 3.62, 33.59], [-2.79, 2.15, 33.62], [-4.68, 2.09, 33.05], [-0.31, 3.68, 31.76], [-5.2, 2.04, 31.24], [-2.25, 3.51, 31.28], [-4.12, 3.39, 30.71], [-8.6, 3.56, 41.27], [-7.57, 2.15, 40.71], [-10.45, 3.56, 40.66], [-6.39, 3.56, 40.19], [-8.02, 2.15, 38.91], [-6.92, 3.56, 38.37], [-9.91, 2.15, 38.33], [-5.82, 2.15, 37.8], [-7.46, 3.56, 36.55], [-6.36, 2.15, 36.0], [-9.35, 3.56, 35.99], [-5.25, 3.56, 35.44], [-6.89, 2.11, 34.18], [-5.78, 3.52, 33.62], [-8.79, 2.16, 33.62], [-10.66, 2.21, 33.04], [-6.32, 3.45, 31.83], [-11.2, 2.25, 31.2], [-8.22, 3.56, 31.26], [-10.1, 3.68, 30.49]], "largest_force_eV_per_A": 0.069}, "notes_on_the_results": {"known_limit": "Against measurements of liquid metals on crystals with a gap, this method's works of separation did worse than predicting no change. They are those of ideal, clean faces, and can be many times the measured ones, above all on diamond, SiC and nitrides. Our DFT code often warns that a k-mesh, which is shifted off Γ, lacks the crystal's symmetry. For 107 bulk crystals with that warning, the HSE06 gaps were within 0.1 eV of VASP's. Its effect on the slabs is untested. "}, "run_times": ["structure search with the learned potential PET-MAD and D3 (152 atoms): 269 s on 16 vCPUs (AMD EPYC).", "r²SCAN+rVV10 potentials and edges of a bulk crystal in our DFT code (2 atoms): 9 s on 16 vCPUs (Intel Xeon).", "HSE06 band edges of a bulk crystal in our DFT code (2 atoms): 11 s on 16 vCPUs (Intel Xeon).", "r²SCAN+rVV10 relaxation of a slab in our DFT code, 3 runs (72 to 152 atoms): 51 to 784 s each on 16 vCPUs (AMD EPYC).", "r²SCAN+rVV10 single point of a slab in our DFT code (152 atoms): 240 s on 60 vCPUs (AMD EPYC).", "r²SCAN+rVV10 single point of a slab in our DFT code, 2 runs (72 to 80 atoms): 77 to 160 s each on 16 vCPUs (AMD EPYC)."]}